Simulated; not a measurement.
{"formula": "Y3Pd2Au", "space_group": "P2_1/m", "property": "plasma frequency and Fermi velocity", "method": {"name": "r²SCAN", "program": "The DFT code and BoltzTraP2 26.3.1", "known_error": "In our tests on 28 metals, its plasma frequencies missed the measured ones by 13% in the median and were mostly too high, most of all in the magnets Fe and FeSn, at 1.7 and 2.6 times the measured."}, "notes": ["BoltzTraP2 interpolated the bands from 1560 irreducible k-points. The sums over the Fermi surface are at 300 K, without spin–orbit coupling. The plasma frequency is Drude's, unscreened. All electrons are taken to have one mean free path λ, which isn't calculated. Correlations that make electrons heavier are left out."], "values": {"plasma_frequency_eV": 2.94, "rms_fermi_velocity_1e5_m_per_s": 3.4, "resistivity_times_mean_free_path_1e-16_ohm_m2": 21.0, "lowest_plasma_frequency_eV": 2.41, "highest_plasma_frequency_eV": 3.4, "resistivity_times_mean_free_path_along_best_axis_1e-16_ohm_m2": 16.6, "resistivity_times_mean_free_path_along_worst_axis_1e-16_ohm_m2": 30.9}, "structure": {"cell": {"a": 5.585, "b": 4.618, "c": 10.701, "beta": 96.85}, "sites": [["Y", "2e", 0.0928, 0.25, 0.2926], ["Y", "2e", 0.2488, 0.25, 0.9551], ["Y", "2e", 0.3818, 0.25, 0.6192], ["Pd", "2e", 0.5835, 0.25, 0.1977], ["Pd", "2e", 0.8537, 0.25, 0.5258], ["Au", "2e", 0.731, 0.25, 0.8578]], "relaxed_in": "r²SCAN", "starting_structure": "a guess, made by putting other elements into another crystal's structure, and relaxing or resizing it with learned potentials"}, "ground_state": {"method": "r²SCAN", "program": "dft", "energy_above_hull_meV_per_atom": 0, "magnetic_order": "none"}, "notes_on_the_results": {"notes": ["The plasma frequency is 3.40 eV along b, 2.93 normal to the ab plane and 2.41 along a, with a root mean square of 2.94. On their own k-mesh, these sums have 0.65 states per eV and atom at the Fermi level.", "The resistivity times λ is 16.6 × 10⁻¹⁶ Ω m² along b, 19.9 along c and 30.9 normal to the bc plane, with a harmonic mean of 21.0."]}, "run_times": {"this_property": ["r²SCAN single point with band energies, 8 runs (12 atoms, 180 k-points): from 11 s (bands at 224 k-points) to 80 s (bands at 780 k-points) on 16 vCPUs, summing to 4.2 min.", "BoltzTraP2, band interpolation and Boltzmann transport, 4 runs (12 atoms, 8 bands): from 3 s (87 irreducible k-points) to 11 s (1,560 irreducible k-points) on 4 vCPUs (AMD EPYC), summing to 21 s.", "Together these used 69 vCPU-minutes."]}}